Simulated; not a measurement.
{"material": "amorphous Sb₁₇Se₈₃", "family": "chalcogenide glasses", "design": {"Ge": 0, "As": 0, "Sb": 17, "Si": 0, "Ga": 0, "chalcogens": {"Se": 100}}, "nominal_atomic_percent": {"Sb": 17, "Se": 83.0}, "method": "One small cell of this glass. Two learned potentials were used, both NEPs fitted to r²SCAN-D3. The second is the first, fitted further with 1,739 structures of Sb with S, Se or Te. The second quenched this cell from the melt, at the density of its own larger glasses. The first's quench, which is also among the runs, only gave the glass's own record its density. r²SCAN-D3 in the DFT code relaxed the atoms without spin, with the volume held, and HSE06 was run on the result. A gap lies between a cell's highest filled and lowest empty levels at Γ. The gap without tail states leaves about four orbitals per hundred atoms out of each band. The formation energy is from the elements' crystals, with no correction. The quench is many orders of magnitude faster than any real melt's, and the glass has no hydrogen or pores, so a deposited film may be denser or lighter. This composition may crystallise or unmix when it is really melted. The potentials' structures are approximate, which can leave the gaps a little too narrow, and the second's haven't been compared with measurements. No glass with Sb and without Ge was compared with measurements.", "check_against_measurements": "None of these values has been checked against measurements.", "atoms_in_the_cell": {"Sb": 14, "Se": 68}, "shows_crystalline_order": false, "formation_energy_ev_per_atom": -0.023, "r2scan_gap_ev": null, "r2scan_gap_without_tail_states_ev": 1.601, "hse06_gap_ev": null, "hse06_gap_without_tail_states_ev": 2.138, "relaxation": {"converged": true, "largest_force_left_ev_per_angstrom": 0.023}, "structure_from_the_learned_potential": {"cubic_cell_side_angstrom": 13.779, "positions_angstrom": {"Sb": [[5.335, 5.06, 3.49], [10.923, 12.676, 3.024], [10.171, 9.764, 10.747], [3.958, 9.735, 6.845], [10.958, 3.764, 3.599], [2.565, 12.801, 8.332], [2.635, 11.53, 3.465], [13.333, 13.49, 10.823], [7.375, 7.686, 13.592], [1.664, 1.648, 3.256], [10.426, 2.43, 9.529], [7.828, 3.709, 7.326], [4.301, 5.639, 10.036], [10.971, 12.686, 7.932]], "Se": [[13.423, 3.761, 6.669], [3.87, 11.756, 13.466], [6.897, 7.225, 7.72], [11.676, 1.552, 1.067], [2.968, 3.969, 6.382], [6.017, 1.771, 7.402], [5.566, 10.576, 12.282], [9.98, 2.288, 6.964], [13.11, 0.433, 8.33], [7.122, 12.303, 11.982], [12.041, 10.633, 9.158], [13.617, 0.21, 0.697], [0.5, 0.064, 5.001], [7.505, 3.589, 3.892], [7.127, 13.627, 6.782], [12.55, 7.898, 3.016], [1.711, 12.067, 10.67], [3.578, 2.187, 4.978], [8.186, 1.525, 0.001], [2.658, 8.769, 11.485], [9.772, 5.702, 4.989], [8.124, 10.582, 7.152], [4.148, 1.599, 10.563], [6.208, 4.276, 12.484], [2.356, 6.597, 8.5], [12.262, 5.445, 7.809], [0.08, 9.09, 4.55], [0.417, 6.616, 0.075], [11.234, 10.983, 12.799], [11.973, 0.553, 4.801], [1.092, 7.989, 9.92], [13.545, 8.643, 1.011], [9.657, 13.71, 9.932], [2.071, 2.587, 9.916], [3.631, 6.786, 12.289], [8.873, 8.477, 7.871], [7.448, 5.153, 0.508], [10.109, 5.956, 11.757], [3.115, 10.162, 1.199], [8.433, 10.354, 4.814], [10.877, 5.478, 1.539], [7.109, 13.263, 0.365], [4.762, 11.433, 8.646], [13.211, 11.98, 1.858], [1.586, 10.825, 6.918], [6.747, 1.397, 3.427], [2.743, 7.22, 2.866], [0.589, 2.046, 11.626], [10.757, 10.588, 4.663], [3.48, 13.749, 2.423], [11.495, 6.834, 6.097], [11.284, 4.509, 13.218], [5.876, 7.721, 9.806], [9.585, 8.385, 1.024], [1.728, 7.444, 4.992], [4.787, 5.451, 6.052], [6.882, 7.155, 3.599], [4.02, 1.449, 12.884], [4.868, 10.946, 4.713], [1.537, 5.5, 1.779], [5.937, 8.426, 1.876], [8.281, 0.277, 4.743], [4.199, 3.699, 13.582], [11.651, 7.588, 11.079], [13.449, 4.297, 4.383], [8.124, 3.612, 9.918], [9.483, 10.683, 0.549], [10.309, 0.827, 13.072]]}}, "structure_relaxed_by_dft": {"cubic_cell_side_angstrom": 13.779, "positions_angstrom": {"Sb": [[5.457, 5.052, 3.818], [10.981, 12.888, 3.103], [9.802, 9.793, 10.849], [4.018, 9.563, 6.719], [10.939, 4.032, 3.905], [2.486, 12.615, 8.057], [2.754, 11.736, 3.548], [13.287, 13.435, 10.7], [7.372, 7.618, 0.1], [2.116, 1.8, 3.502], [10.244, 2.481, 9.507], [7.199, 2.884, 7.585], [4.405, 5.924, 9.91], [10.669, 12.737, 7.979]], "Se": [[13.241, 3.498, 6.694], [3.489, 11.642, 13.277], [7.499, 6.844, 7.556], [12.204, 1.734, 0.975], [2.894, 3.988, 6.539], [6.49, 0.487, 8.247], [5.762, 10.917, 12.889], [9.693, 2.36, 6.982], [12.992, 0.136, 8.175], [6.838, 12.811, 12.219], [11.587, 10.527, 9.116], [0.166, 0.227, 1.002], [0.631, 0.231, 5.022], [7.778, 3.849, 4.429], [6.04, 13.181, 6.142], [12.757, 7.972, 2.492], [1.696, 12.132, 10.469], [3.794, 2.067, 5.494], [8.803, 1.803, 13.47], [2.277, 8.914, 11.198], [10.16, 6.281, 5.053], [8.025, 10.455, 6.787], [4.155, 1.531, 10.883], [6.013, 4.494, 12.766], [2.452, 6.849, 8.383], [12.347, 5.461, 7.955], [0.562, 9.26, 3.773], [0.861, 6.179, 13.579], [11.074, 10.878, 12.829], [12.176, 0.826, 4.702], [0.895, 7.421, 10.063], [13.242, 8.151, 0.285], [9.682, 13.755, 10.144], [2.18, 2.492, 9.8], [3.879, 7.362, 12.022], [9.085, 8.554, 7.748], [7.44, 5.088, 0.786], [9.801, 5.818, 11.803], [2.643, 10.389, 1.234], [8.718, 10.211, 4.554], [10.722, 5.632, 1.802], [7.603, 0.008, 0.533], [4.689, 11.321, 8.541], [13.072, 11.957, 1.94], [1.582, 10.477, 6.832], [7.144, 1.879, 3.272], [2.867, 6.651, 2.726], [0.432, 2.088, 11.243], [11.015, 10.735, 4.574], [3.777, 0.081, 2.483], [12.096, 6.945, 6.248], [11.14, 4.74, 13.365], [6.213, 7.68, 9.402], [9.483, 8.427, 1.379], [1.933, 7.544, 4.652], [4.684, 5.563, 6.273], [6.654, 7.359, 3.858], [3.768, 1.679, 13.148], [4.92, 10.71, 4.488], [1.118, 5.188, 1.806], [5.718, 8.379, 1.965], [7.716, 0.055, 4.63], [3.869, 4.025, 13.576], [11.112, 7.492, 10.74], [13.508, 4.387, 4.578], [7.866, 3.306, 10.081], [9.313, 10.654, 0.586], [10.91, 1.006, 12.816]]}}, "notes_on_the_results": {"why_null": "Values of r2scan_gap_ev and hse06_gap_ev that aren't known to be sound are left out."}, "run_times": ["the first learned potential's quench at 0.5 K/ps in LAMMPS, 4 melts to a run, 4 runs (400 atoms): 4,212 to 4,271 s each on 4 vCPUs (AMD EPYC).", "the second learned potential's quench at 0.5 K/ps in LAMMPS, 16 melts to a run: 6,774 s on 16 vCPUs (AMD EPYC).", "the second learned potential's quench of small cells in LAMMPS, 6 cells to a run: 83 s on 8 vCPUs (Intel Xeon).", "r²SCAN-D3 relaxation of the atoms in the DFT code, 6 cells to a run: 576 s on 16 vCPUs (Intel Xeon).", "HSE06 single point, 6 cells to a run: 261 s on 16 vCPUs (Intel Xeon).", "r²SCAN-D3 single point, 6 cells to a run: 98 s on 16 vCPUs (Intel Xeon)."]}